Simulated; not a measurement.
{"material": "amorphous Si₅₇Al₄₃ oxide", "family": "silicate, aluminate and oxynitride glasses", "design": {"Al": 43, "Mg": 0, "Sr": 0, "La": 0, "Y": 0, "Sc": 0, "Ta": 0, "Ti": 0, "nitrogen": 0}, "nominal_atomic_percent": {"Si": 20.47, "Al": 15.44, "O": 64.09}, "method": "One small cell of this glass, which a learned potential quenched from the melt. r²SCAN in the DFT code relaxed the atoms without spin, in a cell whose volume the potential had set, and HSE06 was run on the result. A gap lies between a cell's highest filled and lowest empty levels at Γ, so tail and defect states count. The formation energy is from the elements' crystals and O₂ and N₂ molecules, with no correction. The quench is many orders of magnitude faster than any real melt's, and the glass has no hydrogen or pores, so a deposited film may be denser or lighter. This composition may crystallise or unmix when it is really melted.", "check_against_measurements": "None of these values has been checked against measurements.", "atoms_in_the_cell": {"Al": 12, "O": 50, "Si": 16}, "shows_crystalline_order": false, "formation_energy_ev_per_atom": -2.959, "r2scan_gap_ev": 4.992, "hse06_gap_ev": 6.092, "relaxation": {"converged": true, "steps": 6, "energy_change_ev": -0.091, "largest_force_left_ev_per_angstrom": 0.045}, "structure_from_the_learned_potential": {"cubic_cell_side_angstrom": 10.276, "positions_angstrom": {"Al": [[9.533, 6.596, 6.247], [3.745, 4.93, 9.586], [2.398, 10.051, 5.694], [2.806, 0.516, 8.504], [0.185, 6.461, 3.653], [5.679, 3.005, 9.145], [5.131, 1.034, 6.857], [5.993, 2.989, 4.34], [8.77, 4.013, 9.819], [8.83, 3.834, 4.972], [8.829, 7.397, 9.347], [7.981, 1.856, 2.337]], "O": [[4.395, 7.33, 3.387], [0.45, 0.494, 3.805], [6.214, 7.706, 1.578], [6.777, 6.868, 4.141], [0.811, 10.231, 0.999], [5.133, 2.738, 5.916], [10.046, 3.522, 8.482], [9.595, 5.67, 9.551], [5.232, 1.511, 8.477], [2.918, 4.028, 6.057], [5.22, 5.46, 5.919], [3.182, 0.339, 10.172], [7.804, 6.246, 6.465], [4.618, 3.621, 0.282], [0.501, 5.916, 7.283], [5.035, 3.61, 3.044], [9.934, 8.631, 2.836], [6.723, 2.561, 1.393], [7.117, 4.337, 4.696], [3.638, 0.031, 6.912], [2.023, 4.934, 9.294], [2.822, 8.693, 1.791], [2.738, 0.95, 2.448], [8.523, 9.876, 4.808], [10.028, 7.73, 4.964], [9.276, 8.493, 0.29], [9.753, 5.309, 4.922], [2.35, 2.06, 7.727], [1.858, 6.769, 3.431], [9.584, 0.883, 7.752], [9.489, 3.216, 0.928], [8.972, 3.041, 3.358], [10.138, 5.319, 2.357], [4.612, 6.332, 10.082], [6.196, 9.346, 3.578], [8.621, 0.382, 1.782], [2.412, 1.579, 5.009], [6.285, 0.162, 5.995], [0.491, 2.8, 6.097], [8.372, 2.902, 6.398], [0.625, 9.743, 5.982], [6.446, 5.179, 1.296], [6.943, 1.543, 3.883], [7.274, 3.594, 9.174], [4.589, 4.186, 8.141], [2.753, 9.048, 4.407], [7.192, 6.885, 9.58], [1.438, 9.693, 8.335], [9.414, 8.292, 7.8], [1.172, 2.973, 2.935]], "Si": [[0.588, 5.076, 8.614], [5.898, 7.812, 3.148], [2.418, 10.16, 1.219], [9.631, 2.43, 7.251], [10.114, 3.734, 2.334], [6.73, 5.818, 5.359], [1.637, 1.511, 3.461], [10.0, 9.345, 4.395], [0.044, 9.667, 7.573], [2.906, 7.943, 3.254], [4.469, 4.17, 6.52], [7.0, 0.021, 4.591], [9.689, 9.511, 1.436], [6.099, 6.553, 0.423], [5.675, 3.767, 1.575], [2.085, 2.663, 6.281]]}}, "structure_relaxed_by_dft": {"cubic_cell_side_angstrom": 10.276, "positions_angstrom": {"Al": [[9.53, 6.56, 6.219], [3.744, 4.946, 9.584], [2.405, 10.032, 5.713], [2.84, 0.511, 8.519], [0.196, 6.454, 3.629], [5.68, 2.988, 9.16], [5.146, 1.012, 6.873], [5.972, 2.986, 4.329], [8.735, 4.034, 9.827], [8.835, 3.807, 4.972], [8.821, 7.425, 9.376], [7.983, 1.865, 2.287]], "O": [[4.386, 7.348, 3.407], [0.443, 0.509, 3.807], [6.219, 7.71, 1.577], [6.77, 6.847, 4.12], [0.823, 10.258, 1.012], [5.133, 2.736, 5.923], [10.024, 3.534, 8.5], [9.598, 5.675, 9.571], [5.194, 1.501, 8.491], [2.914, 4.047, 6.062], [5.221, 5.453, 5.905], [3.211, 0.355, 10.189], [7.807, 6.229, 6.448], [4.617, 3.624, 0.273], [0.488, 5.912, 7.283], [5.013, 3.615, 3.041], [9.974, 8.632, 2.849], [6.708, 2.565, 1.36], [7.118, 4.319, 4.695], [3.654, 0.011, 6.921], [2.022, 4.93, 9.28], [2.827, 8.704, 1.788], [2.751, 0.963, 2.45], [8.529, 9.873, 4.8], [10.03, 7.709, 4.96], [9.302, 8.48, 0.335], [9.762, 5.286, 4.898], [2.352, 2.044, 7.715], [1.868, 6.749, 3.394], [9.617, 0.897, 7.77], [9.434, 3.202, 0.935], [8.972, 3.033, 3.352], [10.121, 5.317, 2.327], [4.609, 6.338, 10.099], [6.199, 9.336, 3.587], [8.621, 0.375, 1.789], [2.406, 1.582, 5.014], [6.304, 0.178, 5.986], [0.493, 2.854, 6.116], [8.381, 2.878, 6.399], [0.622, 9.736, 5.996], [6.443, 5.174, 1.301], [6.931, 1.547, 3.854], [7.268, 3.597, 9.13], [4.593, 4.191, 8.139], [2.695, 9.047, 4.4], [7.198, 6.863, 9.587], [1.458, 9.698, 8.353], [9.421, 8.323, 7.848], [1.163, 2.973, 2.896]], "Si": [[0.573, 5.087, 8.622], [5.891, 7.812, 3.146], [2.432, 10.172, 1.223], [9.642, 2.434, 7.264], [10.095, 3.737, 2.32], [6.729, 5.807, 5.344], [1.631, 1.517, 3.446], [10.014, 9.337, 4.406], [0.061, 9.674, 7.601], [2.895, 7.946, 3.236], [4.467, 4.174, 6.522], [7.008, 0.032, 4.578], [9.717, 9.518, 1.458], [6.097, 6.555, 0.433], [5.664, 3.769, 1.575], [2.085, 2.673, 6.283]]}}, "run_times": ["a learned potential's quench at 7 K/ps in LAMMPS, 4 melts to a run, 4 runs (401 atoms): 3,270 to 5,185 s each on 4 vCPUs (AMD EPYC, Intel Xeon).", "a learned potential's quench of 6 small cells in LAMMPS (78 atoms): 271 s on 4 vCPUs (AMD EPYC).", "r²SCAN relaxation, 6 runs (78 atoms): 25 to 45 s each on 16 vCPUs (AMD EPYC, Intel Xeon).", "r²SCAN single point, 6 runs (78 atoms): 5 to 14 s each on 16 vCPUs (AMD EPYC, Intel Xeon).", "HSE06 single point, 6 runs (78 atoms): 13 to 21 s each on 16 vCPUs (AMD EPYC, Intel Xeon)."]}